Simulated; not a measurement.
{"film": "amorphous Al–Sn–Zn oxide (Al:Sn:Zn = 1:2:4)", "defect": "an oxygen vacancy", "series": "Oxygen vacancies in amorphous Al–Sn–Zn oxide (Al:Sn:Zn = 1:2:4), from site to site", "method": "Plane-wave PAW DFT in our DFT code, at the one k-point (¼, ¼, ¼) and at the film's own fixed lattice. r²SCAN found the structures, with the middle of a smooth cutoff at 330 eV in the searches and then at 540 eV. HSE06, DD-PBE0 and HISS are single points at those structures, at 510 eV. DD-PBE0 has 1/ε∞ = 0.287 of exact exchange, by the film's calculated ε∞, and HISS is a double range-separated hybrid. An even number of electrons was relaxed without spin, and then tested for a lower magnetic state in r²SCAN, but in the hybrids only at saddles with a narrow gap. \"HSE06, relaxed\" is no single point, but has each structure converged again in HSE06. At each charge DFT relaxed starting structures about the site, and for a full shell that stayed there a learned potential proposed more. The lowest form at the site was taken, which needn't be the lowest in the cell. Where hops were searched, it then settled, step by step, into any lower minimum that it reaches with its electrons kept, either over less than 0.2 eV or, if that minimum is no hop away, by a way no higher than its lowest hop. Values are for the settled form unless they say otherwise. A vacancy lies at that O site of the perfect film which is left over when all O are matched to those by the least movement, so it can move while trapped electrons stay on some of the same metals. An ionised one often settles at another site, and its main level then includes that move. Annealing, which wasn't done, would let an ionised one find lower sites and the glass close up further about it, and so raise its levels. Where no other start held two electrons, some moved metals or an O by 1 to 3 Å to make room for them, and how fast such a form arises is unknown. A hop moves an O or H by over 1.5 Å to another site, or changes what an H is bonded to. It keeps any trapped electrons at every minimum and saddle on its way, and in r²SCAN has a barrier back of at least 0.15 eV. Its barrier is r²SCAN's highest saddle over the start, with no zero-point energy or correction for images. Where it has several, those within 0.1 eV of that one were tested too, and some lower ones, as where its prefactor is large. Its rate adds the waiting time over any of them that lengthens the wait by a quarter or more in some method. An untested one may still be the slowest. A rate is along that one way, and counts no time in any minimum but the start. A hop's end may fall further. A single hop may be undone, so these aren't the activation energies of diffusion. Climbing-image nudged elastic bands (NEBs) ran towards the likeliest neighbouring minima. A saddle was sought at each hump, and any that converged was relaxed down both sides, until saddles, or NEBs with no hump, joined the two ends, or a few rounds had run. The lowest hops found are given, with each sort of end in turn. Rates are from harmonic transition-state theory with quantum modes and no thermal expansion, times Skodje and Truhlar's tunnelling factor for a parabolic barrier. A prefactor is one saddle's rate divided by exp(−barrier/kT), so it includes the zero-point energy, which the barrier leaves out. Every method's rate has r²SCAN's prefactor, in which any other mode within 15 cm⁻¹ of zero counts as 15. The modes are the whole cell's, at the lower cutoff. Structures and charges are r²SCAN's. A metal counts as bonded to O and to H within 2.35 and 2.2 Å for Al, 2.6 and 2.35 Å for Sn and 2.5 and 2.25 Å for Zn. A bond to O is broken or made if it passes that by 0.15 Å on both sides. Coordinates are in Å from the O, the vacant site, the H or the middle of two H.", "film's_making": "The film is modelled by 6 cubic and periodic cells of 165 atoms, with no surface and no hydrogen of their own. They're fully oxidised (Al at +3, Sn at +4, Zn at +2), so no cation dopes them, and they have no carriers. A learned potential cooled each from a melt, at 30 K/ps from 1,900 to 700 K, at no pressure. Its cations began mixed at random, and cells so small can't show whether they would separate. r²SCAN relaxed the cells to zero pressure, though a cube keeps a shear stress, mostly of 1 to 2 GPa, and aged them: it put a vacancy (neutral, and +2) or a proton at each O, or a hydride beside each metal atom, relaxed, undid that and relaxed again, and kept forms that were over 0.04 eV lower with no O–O or metal–metal bond. A wider search can still find lower ones. A sputtered or ALD film isn't made so, and its structure may differ.", "known_errors": "A random sample of defects was repeated, across some tens of amorphous oxides of In or Sn with various other cations. At the same structures, 55 r²SCAN barriers differed in VASP by 0.04 eV (root mean square; 5% of their mean). Against the RPA at the same structures, 227 barriers differed by 14% of their mean in r²SCAN, 8% in HSE06, 7% in DD-PBE0 and 18% in HISS (root mean squares). On average r²SCAN's were 7% lower, and HISS's 7% higher. The following tests are of the same methods in amorphous In–Ga–Zn oxides, and not in this film. At 34 sites r²SCAN's search was repeated with twice the effort and another seed. Of their 50 lowest barriers, 37 stayed within 0.05 eV. The rest moved by a median of 24%, and three several-fold, mostly as the defect began in another form. At the full cutoff and with opposite finite differences, 12 hops' r²SCAN prefactors moved by 0.08 of a decade (root mean square; 20%), but the harmonic approximation itself wasn't tested. Converged again in cells eight times as large, in r²SCAN at the lower cutoff, 61 barriers moved by 0.10 eV (root mean square; 12% of their mean), and most where the defect rearranges the film widely. Nine more had saddles whose filled level lay over r²SCAN's conduction edge or within 0.3 eV of it, and at least four of those ionised. Even with their electrons kept at the defect, the nine fell by 25% on average (17% in HSE06 at those structures), and two by over 75%. ", "lab_check": "Nothing that this method gives for defects in this film has been checked against measurements. Against six measured amorphous oxides with Sn or Mg, HSE06's gaps were on average 31% too narrow, and HISS's and DD-PBE0's 12 and 15% off (root mean squares). What follows is of the same method in oxides of In, Ga and Zn alone. We found no measured barrier or rate that is known to be this defect's, so these values are unchecked. Models of films' anneals and transistors' drift that were built on like calculations have missed their tests against measurements.", "cell": {"atoms": "Al10 Sn20 Zn40 O95", "side_Å": 12.66, "film's_density_g/cm³": 5.56}, "site": "cell 5, site 91 (Zn4), an O that was chosen at random, apart from its cell's others", "charges": [{"charge": "+2", "start": {"vacant_O_site_in_the_perfect_film": {"its_metals_(and_how_many_O_each_has)": "Zn at 1.90 Å (4 O), Zn at 1.96 Å (5 O), Zn at 1.98 Å (4 O), Zn at 2.01 Å (5 O)", "Bader_charge_e": -1.27, "electron's_potential_energy_over_the_mean_at_O_eV": 0.13}}, "search": "12 relaxations at neighbouring places, 33 NEBs and 32 saddles", "hops": [{"hop": "the vacancy moves", "saddles_on_the_way": 1, "film's_change": {"furthest_move": "O by 1.59 Å", "move_over_0.5_Å": "1 O and 3 Zn", "bonds_broken": "2 Sn–O and 4 Zn–O", "bonds_made": "1 Sn–O and 5 Zn–O"}, "saddle": {"its_unstable_mode_moves_most": "O", "moving_O's_metals": "Zn at 1.88 Å (4 O), Zn at 1.90 Å (4 O), Zn at 2.34 Å (5 O)", "atoms_within_3.5_Å_of_the_moving_O_xyz": "O 0.00 0.00 0.00; Zn 1.44 1.20 -0.13; Zn 0.07 -1.23 1.44; Zn 0.08 -0.52 -2.28; Sn -1.59 2.10 0.99; O -1.88 1.91 -1.12; O 1.23 1.59 -2.15; O 0.16 2.93 0.31; O -1.64 -1.54 -2.16; Zn 2.55 -1.83 -0.69; O 1.86 -2.38 1.14; O 1.46 -1.89 -2.23; O -0.67 -3.14 0.85; Zn -2.54 0.27 -2.15; Zn -1.73 -2.78 -0.70; O -1.17 1.45 2.91; Sn -0.26 2.99 -1.78; O 0.41 -0.93 3.35", "imaginary_wavenumber_cm⁻¹": 120}, "end": {"metals_about_the_emptied_site": "SnZn3"}, "end_over_the_start_eV": {"r²SCAN": 0.26, "HSE06": 0.31, "DD-PBE0": 0.3, "HISS": 0.31}, "barrier_eV": {"r²SCAN": 0.53, "HSE06": 0.6, "DD-PBE0": 0.61, "HISS": 0.64, "HSE06, relaxed": 0.62}, "barrier's_range_across_methods": {"eV": 0.11, "percent_of_their_mean": 19}, "zero-point_change_eV": -0.01, "rates": {"100 °C": {"prefactor_THz": 43.0, "log10_of_the_rate_per_second": {"r²SCAN": 6.5, "HSE06": 5.5, "DD-PBE0": 5.4, "HISS": 4.9, "HSE06, relaxed": 5.3}, "range_in_decades": 1.5}, "250 °C": {"prefactor_THz": 46.0, "log10_of_the_rate_per_second": {"r²SCAN": 8.6, "HSE06": 7.9, "DD-PBE0": 7.8, "HISS": 7.5, "HSE06, relaxed": 7.7}, "range_in_decades": 1.1}, "400 °C": {"prefactor_THz": 47.0, "log10_of_the_rate_per_second": {"r²SCAN": 9.7, "HSE06": 9.2, "DD-PBE0": 9.1, "HISS": 8.9, "HSE06, relaxed": 9.0}, "range_in_decades": 0.9}}, "notes": ["At the end, relaxing in HSE06 led to another structure, with a move of 0.7 Å, so that has no value."]}, {"hop": "the vacancy moves", "saddles_on_the_way": 3, "film's_change": {"furthest_move": "O by 2.31 Å", "move_over_0.5_Å": "5 O, 6 Zn and 2 Sn", "bonds_broken": "4 Sn–O and 9 Zn–O", "bonds_made": "2 Sn–O and 11 Zn–O"}, "saddle": {"its_unstable_mode_moves_most": "O", "moving_O's_metals": "Zn at 1.82 Å (3 O), Zn at 1.95 Å (4 O), Zn at 2.16 Å (5 O)", "atoms_within_3.5_Å_of_the_moving_O_xyz": "O 0.00 0.00 0.00; Zn -0.08 1.23 1.34; Zn -1.50 -1.09 -0.63; Zn 1.04 -1.78 0.64; O 0.04 -2.39 -0.97; Sn 1.61 1.49 -1.77; O -1.76 -0.50 -2.47; Zn 0.02 -1.26 -2.81; O 2.95 1.02 -0.33; O 1.67 -0.28 -2.65; O 1.51 1.80 2.13; O 2.42 -1.28 2.00; O -1.55 2.33 1.92", "imaginary_wavenumber_cm⁻¹": 85}, "end": {"metals_about_the_emptied_site": "Sn2Zn"}, "end_over_the_start_eV": {"r²SCAN": 0.54, "HSE06": 0.34, "DD-PBE0": 0.27, "HISS": 0.16, "HSE06, relaxed": 0.38}, "barrier_eV": {"r²SCAN": 1.17, "HSE06": 1.05, "DD-PBE0": 1.01, "HISS": 0.97, "HSE06, relaxed": 1.09}, "barrier's_range_across_methods": {"eV": 0.2, "percent_of_their_mean": 19}, "zero-point_change_eV": 0.07, "rates": {"100 °C": {"prefactor_THz": 0.088, "log10_of_the_rate_per_second": {"r²SCAN": -4.9, "HSE06": -3.2, "DD-PBE0": -2.7, "HISS": -2.2, "HSE06, relaxed": -3.7}, "range_in_decades": 2.8}, "250 °C": {"prefactor_THz": 0.13, "log10_of_the_rate_per_second": {"r²SCAN": -0.2, "HSE06": 1.0, "DD-PBE0": 1.3, "HISS": 1.8, "HSE06, relaxed": 0.6}, "range_in_decades": 2.0}, "400 °C": {"prefactor_THz": 0.15, "log10_of_the_rate_per_second": {"r²SCAN": 2.4, "HSE06": 3.4, "DD-PBE0": 3.6, "HISS": 3.9, "HSE06, relaxed": 3.0}, "range_in_decades": 1.5}}}, {"hop": "the vacancy moves", "saddles_on_the_way": 2, "film's_change": {"furthest_move": "O by 1.90 Å", "move_over_0.5_Å": "7 O, 7 Zn and 1 Sn", "bonds_broken": "3 Sn–O and 12 Zn–O", "bonds_made": "3 Sn–O and 13 Zn–O"}, "saddle": {"its_unstable_mode_moves_most": "O", "moving_O's_metals": "Zn at 1.79 Å (4 O), Zn at 1.81 Å (4 O)", "atoms_within_3.5_Å_of_the_moving_O_xyz": "O 0.00 0.00 0.00; Zn 1.59 0.23 0.79; Zn -1.10 0.67 -1.27; O 0.75 -0.43 2.76; O -0.20 -2.93 0.09; Zn -0.85 0.62 2.79; O -1.78 -1.21 2.14; O -2.95 0.25 -0.67; Sn -0.02 -2.26 2.04; Sn -0.04 -2.53 -1.83; O -1.44 -1.30 -2.45; O 2.94 -1.25 0.48; Zn -3.02 0.08 1.23; O 1.84 -2.22 -1.96", "imaginary_wavenumber_cm⁻¹": 136}, "end": {"metals_about_the_emptied_site": "SnZn3"}, "end_over_the_start_eV": {"r²SCAN": 0.14, "HSE06": -0.03, "DD-PBE0": -0.11, "HISS": -0.26, "HSE06, relaxed": 0.02}, "barrier_eV": {"r²SCAN": 1.49, "HSE06": 1.42, "DD-PBE0": 1.37, "HISS": 1.27, "HSE06, relaxed": 1.46}, "barrier's_range_across_methods": {"eV": 0.22, "percent_of_their_mean": 15}, "zero-point_change_eV": 0.1, "rates": {"100 °C": {"prefactor_THz": 0.065, "log10_of_the_rate_per_second": {"r²SCAN": -9.2, "HSE06": -8.4, "DD-PBE0": -7.6, "HISS": -6.3, "HSE06, relaxed": -8.9}, "range_in_decades": 2.9}, "250 °C": {"prefactor_THz": 0.12, "log10_of_the_rate_per_second": {"r²SCAN": -3.2, "HSE06": -2.6, "DD-PBE0": -2.1, "HISS": -1.1, "HSE06, relaxed": -3.0}, "range_in_decades": 2.1}, "400 °C": {"prefactor_THz": 0.15, "log10_of_the_rate_per_second": {"r²SCAN": 0.1, "HSE06": 0.5, "DD-PBE0": 1.0, "HISS": 1.7, "HSE06, relaxed": 0.3}, "range_in_decades": 1.6}}}]}, {"charge": "0", "start": {"vacant_O_site_in_the_perfect_film": {"its_metals_(and_how_many_O_each_has)": "Zn at 1.90 Å (4 O), Zn at 1.96 Å (5 O), Zn at 1.98 Å (4 O), Zn at 2.01 Å (5 O)", "Bader_charge_e": -1.27, "electron's_potential_energy_over_the_mean_at_O_eV": 0.13}, "trapped_electrons": {"of_the_highest_filled_level": "Zn with 3 O has 18% (and gains 0.51 e), Zn with 3 O has 16% (and gains 0.47 e), Zn with 3 O has 11% (and gains 0.26 e)", "closest_of_those_metals": "Zn–Zn at 2.47 Å, against 3.21 in the perfect film"}}, "search": "13 relaxations at neighbouring places, 20 NEBs and 18 saddles", "ionising": "It can give electrons to the conduction band. In r²SCAN the lowest such way found has its top 0.80 eV over the start. That is only an upper bound, and has no rate, since the band lies well over its true edge at this k-point. That way is lower than any hop that was found at this charge, so in r²SCAN it would probably ionise first.", "hops": [{"hop": "the vacancy moves", "saddles_on_the_way": 1, "film's_change": {"furthest_move": "O by 2.20 Å", "move_over_0.5_Å": "4 O, 1 Sn and 3 Zn", "bonds_broken": "2 Sn–O and 3 Zn–O", "bonds_made": "7 Zn–O"}, "saddle": {"its_unstable_mode_moves_most": "O", "moving_O's_metals": "Zn at 1.85 Å (4 O), Zn at 1.91 Å (4 O), Sn at 2.22 Å (4 O)", "atoms_within_3.5_Å_of_the_moving_O_xyz": "O 0.00 0.00 0.00; Zn 1.57 -0.35 0.93; Zn -1.18 1.13 -0.99; Sn 0.08 -1.74 -1.37; Zn 0.28 2.44 1.11; Zn -0.82 0.15 2.61; O -2.82 -0.15 -0.69; O 0.72 -1.07 2.69; O -0.06 2.98 -0.77; O -0.30 -3.14 0.07; O -1.83 -1.72 2.16; Zn -3.08 -0.50 1.18; O 2.83 -1.84 0.39; O -1.48 1.30 -2.82", "imaginary_wavenumber_cm⁻¹": 315}, "end": {"trapped_electrons": {"of_the_highest_filled_level": "Sn with 3 O has 26% (and gains 1.05 e), Zn with 4 O has 6% (and gains 0.11 e)", "closest_of_those_metals": "Sn–Zn at 2.89 Å, against 3.43 in the perfect film"}, "metals_about_the_emptied_site": "SnZn3"}, "end_over_the_start_eV": {"r²SCAN": -0.8, "HSE06": -0.75, "DD-PBE0": -0.72, "HISS": -0.62, "HSE06, relaxed": -0.74}, "barrier_eV": {"r²SCAN": 1.28, "HSE06": 1.63, "DD-PBE0": 1.82, "HISS": 2.24, "HSE06, relaxed": 1.63}, "barrier's_range_across_methods": {"eV": 0.96, "percent_of_their_mean": 56}, "zero-point_change_eV": -0.15, "rates": {"100 °C": {"prefactor_THz": 2000.0, "log10_of_the_rate_per_second": {"HSE06": -6.7, "DD-PBE0": -9.3, "HISS": -15.0, "HSE06, relaxed": -6.7}, "range_in_decades": 8.3}, "250 °C": {"prefactor_THz": 1000.0, "log10_of_the_rate_per_second": {"HSE06": -0.7, "DD-PBE0": -2.5, "HISS": -6.6, "HSE06, relaxed": -0.7}, "range_in_decades": 5.9}, "400 °C": {"prefactor_THz": 790.0, "log10_of_the_rate_per_second": {"HSE06": 2.7, "DD-PBE0": 1.3, "HISS": -1.9, "HSE06, relaxed": 2.7}, "range_in_decades": 4.6}}, "notes": ["At the saddle, in r²SCAN, the highest filled level lies over the conduction edge or within 0.3 eV of it, so in a larger cell the band may take its electrons.", "At the saddle, in DD-PBE0 and HISS, two electrons are unpaired, though the structure was found without spin."]}], "notes": ["The search went on past any minimum in which its electrons stayed on the same two metals, or in the same lone pair of a Sn, Sb or Ge, and counted that as its own site."]}], "note_on_the_runs": "A run of rough relaxations has up to four, with the time of all and the steps of the longest.", "run_times": ["rough r²SCAN relaxations of a search, in our DFT code, 7 runs (164 atoms): 149 to 2,858 s each on 4 vCPUs (AMD EPYC, Intel Xeon).", "rough r²SCAN bands, with their saddles and descents, in our DFT code, 53 runs (164 atoms): 288 to 3,742 s each on 4 vCPUs (AMD EPYC, Intel Xeon).", "r²SCAN saddle search and single point, in our DFT code, 5 runs (164 atoms): 193 to 362 s each on 8 vCPUs (AMD EPYC).", "single points in HSE06, DD-PBE0, HISS, with the search for lower states, in our DFT code, 8 runs (164 atoms): 36 to 316 s each on one H100.", "HSE06 saddle search and single point, in our DFT code, 4 runs (164 atoms): 27 to 39 s each on one H100.", "r²SCAN relaxation and single point, in our DFT code, 4 runs (164 atoms): 190 to 265 s each on 8 vCPUs (AMD EPYC).", "HSE06 relaxation and single point, in our DFT code, 4 runs (164 atoms): 23 to 36 s each on one H100.", "the whole cell's rough r²SCAN force constants, by finite differences, in our DFT code, 6 runs (164 atoms): 167 to 193 s each on one H100."]}